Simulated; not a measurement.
{"formula": "Ta6RhPd", "space_group": "Pm-3", "property": "orbital make-up of the electronic states", "method": {"name": "r²SCAN, with Löwdin's projections of the states", "program": "our DFT code", "known_error": "In our tests on 61 crystals, our DFT code and VASP agreed within 0.05 eV on a centre and 1 point on a share nine times in ten, but another choice of orbitals often changes a share by 10 to 60% of itself, and typically moves a centre by 0.1 eV, or by 0.3 for an early metal's d and 0.7 for a metal's p."}, "notes": ["Our DFT code projects the states on free atoms' orbitals, made orthogonal by Löwdin's method, and our own script averages over energy, so counts and shares are approximate.", "A shell's centre is the mean energy of the middle 80% of its filled states, over all its element's atoms, and its marks are the means around their 10% and 90% points. Its count includes its share of the bonds, so a formally empty shell has one too.", "Energies are from the Fermi level, and states are counted down to −12 eV, or −17 for Ta 5d. A shell may have gaps between its marks, so its centre is a mean and needn't be a level. Weight in a distant band can pull a mark far out, and the centre too.", "Densities of states are of both spins, and are converged to about 5%, except beside narrow peaks and in dips. Those at the Fermi level are averaged over about 0.1 eV, so beside a steep edge they take in its tail.", "The rest of the states lies in shells that aren't named, such as most elements' outer s, or in no orbital, as between the atoms. Most metals' empty p shells aren't projected on, so their neighbours' counts and shares take in part of that weight.", "These states are calculated without spin–orbit coupling, which would split Ta 5d."], "structure": {"cell": {"a": 5.15}, "sites": [["Ta", "6f", 0.2489, 0, 0.5], ["Rh", "1a", 0, 0, 0], ["Pd", "1b", 0.5, 0.5, 0.5]], "relaxed_in": "r²SCAN", "starting_structure": "a guess, made by putting other elements into a known structure and scaling its cell"}, "values": {"filled_shells": {"Ta 5d": {"electrons_per_atom": 4.0, "centre_eV": -2.44, "lower_mark_eV": -4.9, "upper_mark_eV": -0.7}, "Rh 4d": {"electrons_per_atom": 8.1, "centre_eV": -3.41, "lower_mark_eV": -4.8, "upper_mark_eV": -1.5}, "Pd 4d": {"electrons_per_atom": 9.0, "centre_eV": -4.33, "lower_mark_eV": -5.3, "upper_mark_eV": -2.4}}, "states_at_the_fermi_level_per_eV_per_atom": 0.63, "mean_states_per_eV_per_atom_in_ranges_from_the_fermi_level": {"−1.5 to 0 eV": 0.76, "−0.3 to 0 eV": 0.51, "0 to 0.3 eV": 0.96, "0 to 1.5 eV": 0.88}, "shares_at_the_fermi_level_percent": {"Ta 5d": 74, "Pd 4d": 11, "Rh 4d": 8, "the rest": 8}, "states_at_the_fermi_level_per_eV_per_atom_of_its_element": {"Ta 5d": 0.62, "Rh 4d": 0.42, "Pd 4d": 0.54}}, "ground_state": {"method": "r²SCAN", "program": "our DFT code", "energy_above_hull_meV_per_atom": 21, "magnetic_order": "none"}, "notes_on_the_results": {"notes": ["Within 1.5 eV of the Fermi level the density of states, per eV and atom and averaged over about 0.1 eV, is highest (1.49) at +0.30 eV. It stays above half of that from +0.12 to +1.08 eV. Within 1.5 eV of the Fermi level it is lowest (0.37) at the upper end of that range."]}, "run_times": {"this_property": ["Our DFT code, r²SCAN single point with density of states (8 atoms, 7×7×7 k-mesh, 13×13×13 k-mesh for the density of states): 29 s on 4 vCPUs (AMD EPYC)."]}}